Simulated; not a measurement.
{"property": "segregation of a dopant, solute or vacancy to a planar fault", "host": "Cu", "host_structure": "fcc", "fault": "extrinsic stacking fault on (1 1 1)", "guest": "interstitial O", "series": ["Interstitials at the extrinsic stacking fault on (1 1 1) in fcc Cu"], "definition": "A segregation energy is that of the cell with the guest at a site, less that with it at the reference, 11.4 Å from the fault's middle. A negative one means that the fault binds the guest.", "method": "r²SCAN, with plane waves and PAW, in a fixed periodic cell of 156 sites, in which the faults lie 27 Å apart and the guest 8.8 Å from its images. The learned potential PET-MAD, which knows no charge, relaxed 12 starts, in the empty spheres near the fault and far from it. r²SCAN relaxed every atom from 6 starts, among them the potential's lowest forms, keeping each start's symmetry. The plane waves faded out smoothly about a cutoff of 540 eV, with Gaussian smearing of 0.2 eV, and energies are taken to zero width. It was relaxed on 4×4×1 k-points, and its energy is on 7×7×2. The DFT code's search for lower electronic states ran on each final structure, on the coarser mesh, and included magnetic ones. PBEsol and RPBE repeated the main sites as single points on r²SCAN's structures, at 510 and 510 eV. The structures were scaled by 0.997 for PBEsol and 1.027 for RPBE, which brings the pure host to that functional's own volume. There is no spin–orbit coupling, and no vibration or temperature. Neighbours are listed out to 3.08 Å, or to 1.22 times the nearest one's distance if that is more.", "known_errors": "These segregation energies haven't been checked against measurements. Wider or longer cells, or denser k-meshes, moved the energies of ten substitutional solutes in nonmagnetic elemental metals by 0.005 eV (5%) on average, and at most by 0.02. Larger cells weren't tried in compounds. A search with three times the starts and no symmetry changed one of 13 cases drawn at random, none of them an interstitial, by over 0.01 eV. That was Ni in TiN, by 0.06, which can leave its site in several directions. A metal's expansion is an estimate, corrected by the finer mesh's stress and a guessed stiffness, and can differ by 0.05 Å from its relaxed structure's.", "segregation_energy_on_the_lowest_site_found_in_the_fault's_own_layers_eV": {"r2SCAN": -0.174, "PBEsol": -0.168, "RPBE": -0.137}, "agreement": "The methods agree on the sign. They span 0.037, or 23% of their mean size.", "sites": [{"height_ang": -0.58, "segregation_energy_eV": {"r2SCAN": 0.382}, "r2SCAN": {"neighbours_ang": "1 Cu at 1.843, 3 Cu at 1.852, 9 Cu at 2.976, 3 Cu at 3.082", "bader_charge_e": -1.08, "segregation_on_the_coarser_mesh_eV": 0.382}}, {"height_ang": 1.09, "segregation_energy_eV": {"r2SCAN": -0.174, "PBEsol": -0.168, "RPBE": -0.137}, "r2SCAN": {"neighbours_ang": "3 Cu at 1.955, 3 Cu at 1.977", "bader_charge_e": -1.16, "segregation_on_the_coarser_mesh_eV": -0.165}}, {"height_ang": -2.05, "segregation_energy_eV": {"r2SCAN": 0.418}, "r2SCAN": {"neighbours_ang": "3 Cu at 1.847, 1 Cu at 2.065, 1 Cu at 2.089, 3 Cu at 2.902", "bader_charge_e": -1.11, "segregation_on_the_coarser_mesh_eV": 0.448}}, {"height_ang": -3.05, "segregation_energy_eV": {"r2SCAN": -0.151}, "r2SCAN": {"neighbours_ang": "3 Cu at 1.954, 3 Cu at 1.979", "bader_charge_e": -1.16, "segregation_on_the_coarser_mesh_eV": -0.157}}, {"height_ang": -11.36, "role": "the reference", "stands_at_eV": 0.0, "r2SCAN": {"neighbours_ang": "6 Cu at 1.963", "bader_charge_e": -1.17}}, {"height_ang": 12.97, "segregation_energy_eV": {"r2SCAN": 0.465}, "r2SCAN": {"neighbours_ang": "1 Cu at 1.842, 3 Cu at 1.852, 6 Cu at 2.974, 3 Cu at 2.981, 3 Cu at 3.082", "bader_charge_e": -1.09, "segregation_on_the_coarser_mesh_eV": 0.481}}], "relaxation_volume_at_the_reference_from_the_cell's_pressure_r2SCAN_ang3": 11.6, "clean_fault_r2SCAN": {"energy_mJ_per_m2": 52.7, "expansion_along_the_normal_ang": 0.01, "volume_for_each_site_ang3": 11.43}, "perfect_crystal_r2SCAN": {"space_group": "Fm-3m (225)", "unstrained_cell_to_which_the_indices_refer": {"a_ang": 3.576, "b_ang": 3.576, "c_ang": 3.576, "alpha": 90.0, "beta": 90.0, "gamma": 90.0}, "bulk_modulus_at_fixed_shape_and_sites_GPa": 162}, "structures_r2SCAN": {"about": "The atoms are those nearest the guest, in Å from it, with z along the fault's normal.", "cell_ang": [[7.585, -4.379, 0.0], [0.0, 8.759, 0.0], [0.0, 0.0, 26.848]], "at_a_height_of_1.09_ang": ["O 0.000 0.000 0.000", "Cu -1.392 -0.804 1.111", "Cu 0.000 1.608 1.111", "Cu 1.392 -0.804 1.111", "Cu 1.363 0.787 -1.196", "Cu 0.000 -1.574 -1.196", "Cu -1.363 0.787 -1.196", "Cu 2.542 1.468 0.992", "Cu 0.000 -2.936 0.992", "Cu -2.542 1.468 0.992", "Cu -2.548 -1.471 -1.102", "Cu 2.548 -1.471 -1.102", "Cu 0.000 2.942 -1.102", "Cu 0.000 0.000 -3.210", "Cu 1.269 0.733 3.108", "Cu 0.000 -1.465 3.108", "Cu -1.269 0.733 3.108", "Cu -1.273 3.676 0.988", "Cu 2.547 -2.940 0.988", "Cu 1.274 -3.661 -1.100", "Cu -2.533 2.934 -1.100", "Cu 1.264 2.206 -3.196", "Cu 2.542 -0.008 -3.196", "Cu -1.278 -2.197 -3.196", "Cu 1.278 -2.197 -3.196", "Cu -2.542 -0.008 -3.196", "Cu -1.264 2.206 -3.196", "Cu -2.557 -1.476 3.101", "Cu 2.557 -1.476 3.101", "Cu 0.000 2.953 3.101"], "at_the_reference": ["O 0.000 0.000 0.000", "Cu -1.378 -0.796 -1.150", "Cu 1.378 0.796 1.150", "Cu 0.000 1.592 -1.150", "Cu 1.378 -0.796 -1.150", "Cu 0.000 -1.591 1.150", "Cu -1.378 0.796 1.150", "Cu 2.547 1.471 -1.048", "Cu -2.547 -1.471 1.050", "Cu 0.000 -2.941 -1.048", "Cu 2.547 -1.471 1.050", "Cu -2.547 1.471 -1.048", "Cu 0.000 2.941 1.050", "Cu 0.000 0.000 -3.157", "Cu 0.000 0.000 3.159", "Cu -1.275 3.666 -1.043", "Cu 2.538 -2.937 -1.043", "Cu 1.275 -3.666 1.044", "Cu -2.537 2.937 1.044", "Cu 1.282 2.198 -3.143", "Cu 2.544 0.011 -3.143", "Cu -1.262 -2.209 -3.143", "Cu 1.262 -2.209 -3.143", "Cu -2.544 0.011 -3.143", "Cu -1.282 2.198 -3.143", "Cu 1.262 2.209 3.144", "Cu 2.544 -0.011 3.144", "Cu -1.282 -2.198 3.144", "Cu 1.282 -2.198 3.144", "Cu -2.544 -0.011 3.144"]}, "run_times": ["r²SCAN relaxation of the perfect crystal, in the DFT code (1 atoms): 12 s on 8 vCPUs (AMD EPYC).", "r²SCAN relaxation of a fault, with single points of it and of the perfect crystal, in the DFT code (13 atoms): 270 s on 16 vCPUs (AMD EPYC).", "a search of a guest's sites and forms on the learned potential PET-MAD (156 atoms): 74 s on 16 vCPUs (AMD EPYC).", "r²SCAN runs of the wide cell without a guest, in the DFT code, 2 runs (156 atoms): 117 to 492 s each on 16 vCPUs (Intel Xeon, Intel Xeon 6975P-C).", "r²SCAN relaxation and single point of a guest at one site, in the DFT code, 6 runs (157 atoms): 1,536 to 3,967 s each on 16 vCPUs (AMD EPYC, AMD EPYC 9755, Intel Xeon, Intel Xeon 6975P-C).", "PBEsol search for the perfect crystal's volume, in the DFT code (1 atoms): 4 s on 8 vCPUs (AMD EPYC).", "PBEsol single points on r²SCAN's structures, in the DFT code, 2 runs (157 atoms): 542 to 545 s each on 16 vCPUs (AMD EPYC).", "RPBE search for the perfect crystal's volume, in the DFT code (1 atoms): 6 s on 8 vCPUs (AMD EPYC).", "RPBE single points on r²SCAN's structures, in the DFT code, 2 runs (157 atoms): 667 to 960 s each on 16 vCPUs (Intel Xeon, Intel Xeon 6975P-C)."]}